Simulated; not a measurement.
{"material": "Fd-3m Si(100) on Cmce Bi₂TeO₆(010)", "family": "junctions of semiconductors and insulators", "design": {"substrate": "Bi2TeO6", "film": "Si", "fit": 1}, "method": "One abrupt interface between two stoichiometric slabs in vacuum, at 0 K, with the film strained to the substrate. Indices are on the axes of each space group's standard setting. Each crystal was relaxed beforehand in r²SCAN+rVV10 in VASP. The learned potential PET-MAD ranked its faces and endings, and with D3 chose the arrangement, and but for magnetic metals and some other magnets set the film's thinning and inner displacements and each slab's far face, which DFT holds as they are. r²SCAN+rVV10 in our DFT code (PAW, 480 eV, dipole correction) relaxed up to 6 Å on each side of the interface, and the same atoms of each slab alone, for up to three pairs of endings. The values are those of the pair with the highest work of separation less the cost of its two cuts, which is the potential's less what the bare slabs gain in DFT. Band edges are those of the unstrained bulk crystals in HSE06, plus any spin–orbit shift from r²SCAN in VASP, lined up by the atoms' potentials in each slab's middle, and followed to the interface along any field there.", "check_against_measurements": {"summary": "The valence offsets were compared with published measurements on 103 pairs, whatever face was measured, and the conduction offsets on 40, many of them derived from measured gaps. They were 0.91 and 0.93 eV off (root mean square). Half of the valence offsets were within 0.38 eV, but 19 missed by over 1 eV, and the worst by 3.9 eV. Sorted afterwards, those with a face that is said to be made neutral by a partly filled plane, or with a warning of a field, did no better than predicting no change, and those with a gap of over 6 eV were about 1.2 eV off. The work and the dipole are unchecked. About a fifth of the library was added after this comparison: most of its magnets, ordered alloys and semimetals, every crystal of over 24 atoms, and those with Pr, Nd or a noble gas.", "properties": {"valence offset": {"bar": "missed, with a mean error in a change of 0.92 eV, against a bar of 0.35 and 1.76 for predicting no change", "least_change_taken_as_resolved": "0.95 eV"}, "conduction offset": {"bar": "missed, with a mean error in a change of 0.70 eV, against a bar of 0.35 and 1.42 for predicting no change", "least_change_taken_as_resolved": "0.95 eV"}}}, "known_limit": "Our DFT code often warns that a k-mesh, which is shifted off Γ, lacks the crystal's symmetry. For 107 bulk crystals with that warning, the HSE06 gaps were within 0.1 eV of VASP's. Its effect on the slabs is untested.", "warnings": ["Nothing tests how far the two crystals would react in time, or whether this interface could be grown. Other faces, endings or oxygen contents can give very different values."], "caution": "Some of these results are doubtful; see the notes after them.", "substrate": {"formula": "Bi2TeO6", "space_group": "Cmce", "lattice_lengths_A": [5.362, 16.491, 5.373], "face": "(010)", "cells_in_the_ending": 1, "outer_planes_before_relaxing": "O₂, Bi₂ at 1.3 Å, O₂ at 2.3 Å (the cut goes through a plane of O₄, and leaves it partly filled, with O₂)", "on_the_relaxed_bare_face": "each element's outermost atom lies at a depth of 0.0 Å for O, 1.0 Å for Bi and 4.1 Å for Te", "hse06_gap_eV": 2.97, "r2scan_rvv10_gap_without_spin_orbit_coupling_eV": 2.15, "spin_orbit_coupling_included": true, "bare_ionisation_energy_eV": 8.22, "bare_electron_affinity_eV": 5.25}, "film": {"formula": "Si", "space_group": "Fd-3m", "lattice_lengths_A": [5.431, 5.431, 5.431], "face": "(100)", "cells_in_the_ending": 1, "outer_planes_before_relaxing": "Si, Si at 1.4 Å, Si at 2.7 Å", "note": "The lattice lengths are the unstrained crystal's, and the bare levels the strained film's.", "hse06_gap_eV": 1.12, "r2scan_rvv10_gap_without_spin_orbit_coupling_eV": 0.72, "spin_orbit_coupling_included": false, "bare_ionisation_energy_eV": 5.23, "bare_electron_affinity_eV": 4.12}, "fit": "2 cells of Si(100) on 1 of Bi₂TeO₆(010), with [010] along [100], in 28.8 Å² and 92 atoms; the film is strained by −1.1% and −1.3% in the plane and +1.1% along its normal", "values": {"valence_offset_eV": 1.57, "conduction_offset_eV": -0.28, "work_of_separation_J_per_m2": 3.67, "shortest_distance_across_A": 1.64, "interface_dipole_eV": -1.41, "alignment": "straddling (type I), with the lower conduction edge in Si and the higher valence edge in Si"}, "standard_errors": {}, "definitions": {"valence_offset_eV": "The film's valence edge less the substrate's.", "conduction_offset_eV": "The film's conduction edge less the substrate's.", "work_of_separation_J_per_m2": "The energy to part the interface into two relaxed slabs, with the film still strained.", "shortest_distance_across_A": "The shortest distance between an atom of the substrate and one of the film.", "interface_dipole_eV": "How far joining raises the film's levels against the substrate's, from where a common vacuum level puts them."}, "search": ["the learned potential PET-MAD, with D3's dispersion, relaxed 32 placings, and has a work of separation of 3.73 J/m² for this one", "Bi₂TeO₆ ends, before relaxing and in one cell of its face, in O₂, Bi₂ at 1.3 Å, O₂ at 2.3 Å (the cut goes through a plane of O₄, and leaves it partly filled, with O₂)", "Si ends, before relaxing and in one cell of its face, in Si, Si at 1.4 Å, Si at 2.7 Å", "the far face of Si, away from the interface, is capped with hydrogen, which the count of atoms includes"], "other_endings": [], "bonding": "shortest distance across 1.64 Å (Si–O, the film's atom first); contacts within 1.17 times their covalent radii and 0.7 Å of both atoms' shortest: Si–O 10.4 per nm² at 1.64–1.70 Å", "structure": {"cell_A": [[5.362, 0.0, 0.0], [0.0, 5.373, 0.0], [0.0, 0.0, 64.0]], "symbols": "O O Bi Bi O O O O Te Te O O O O Bi Bi O O O O Bi Bi O O O O Te Te O O O O Bi Bi O O O O Bi Bi O O O O Te Te O O O O Bi Bi O O Si Si Si Si Si Si Si Si Si Si Si Si Si Si Si Si Si H H Si Si Si Si Si Si Si Si Si Si Si Si Si Si Si Si Si H H", "substrate_atoms": 54, "positions_from_the_learned_potential_A": [[3.95, 1.72, 7.17], [1.27, 0.97, 7.17], [2.91, 0.31, 8.22], [0.22, 2.38, 8.23], [2.53, 2.12, 9.5], [5.21, 0.56, 9.5], [4.23, 3.77, 10.81], [1.54, 4.29, 10.81], [2.64, 2.68, 11.31], [5.32, 0.0, 11.3], [1.06, 1.59, 11.77], [3.74, 1.1, 11.77], [2.68, 3.08, 13.14], [5.36, 4.98, 13.14], [2.68, 5.32, 14.16], [5.36, 2.74, 14.16], [1.34, 4.03, 15.42], [4.02, 4.03, 15.42], [1.34, 1.34, 15.46], [4.02, 1.34, 15.46], [0.0, 0.05, 16.73], [2.68, 2.63, 16.73], [5.36, 2.29, 17.74], [2.68, 0.39, 17.74], [1.34, 4.03, 19.12], [4.02, 4.03, 19.12], [5.36, 2.69, 19.57], [2.68, 0.0, 19.57], [4.02, 1.34, 20.01], [1.34, 1.34, 20.01], [5.36, 3.08, 21.39], [2.68, 4.98, 21.39], [5.36, 5.32, 22.4], [2.68, 2.74, 22.4], [4.02, 4.03, 23.67], [1.34, 4.03, 23.67], [4.02, 1.34, 23.71], [1.34, 1.34, 23.71], [2.68, 0.05, 24.97], [0.0, 2.63, 24.97], [2.68, 2.29, 25.99], [5.36, 0.39, 25.99], [4.54, 3.61, 27.44], [1.75, 4.38, 27.24], [2.72, 2.77, 27.8], [0.08, 5.27, 27.81], [1.09, 1.44, 28.39], [3.82, 0.66, 28.53], [3.28, 3.79, 30.65], [0.62, 4.59, 29.6], [2.38, 0.28, 30.28], [5.12, 3.04, 31.26], [0.72, 4.73, 32.25], [2.53, 1.0, 33.08], [3.68, 2.56, 55.45], [5.26, 3.67, 54.14], [3.91, 5.01, 52.78], [2.55, 3.68, 51.41], [3.89, 2.33, 50.04], [5.23, 3.68, 48.67], [3.89, 5.02, 47.29], [2.55, 3.68, 45.92], [3.89, 2.33, 44.55], [5.23, 3.68, 43.18], [3.89, 5.02, 41.8], [2.55, 3.68, 40.43], [3.89, 2.33, 39.06], [5.23, 3.68, 37.71], [3.9, 5.0, 36.32], [2.56, 3.68, 34.92], [3.71, 2.15, 33.56], [4.07, 2.18, 56.83], [2.64, 3.6, 55.66], [1.0, 5.25, 55.45], [2.58, 0.98, 54.14], [1.23, 2.32, 52.78], [5.23, 1.0, 51.41], [1.21, 5.02, 50.04], [2.55, 0.99, 48.67], [1.21, 2.33, 47.29], [5.23, 0.99, 45.92], [1.21, 5.02, 44.55], [2.55, 0.99, 43.18], [1.21, 2.33, 41.8], [5.23, 0.99, 40.43], [1.21, 5.02, 39.06], [2.54, 0.99, 37.67], [1.19, 2.37, 36.32], [5.21, 1.01, 34.98], [1.41, 5.27, 33.64], [1.39, 4.87, 56.83], [5.32, 0.91, 55.66]], "relaxed_positions_A": [[3.95, 1.72, 7.17], [1.27, 0.97, 7.17], [2.91, 0.31, 8.22], [0.22, 2.38, 8.23], [2.53, 2.12, 9.5], [5.21, 0.56, 9.5], [4.23, 3.77, 10.81], [1.54, 4.29, 10.81], [2.64, 2.68, 11.31], [5.32, 0.0, 11.3], [1.06, 1.59, 11.77], [3.74, 1.1, 11.77], [2.68, 3.08, 13.14], [5.36, 4.98, 13.14], [2.68, 5.32, 14.16], [5.36, 2.74, 14.16], [1.34, 4.03, 15.42], [4.02, 4.03, 15.42], [1.34, 1.34, 15.46], [4.02, 1.34, 15.46], [0.0, 0.05, 16.73], [2.68, 2.63, 16.73], [5.36, 2.29, 17.74], [2.68, 0.39, 17.74], [1.34, 4.03, 19.12], [4.02, 4.03, 19.12], [5.36, 2.69, 19.57], [2.68, 0.0, 19.57], [4.02, 1.34, 20.01], [1.34, 1.34, 20.01], [5.36, 3.08, 21.39], [2.68, 4.98, 21.39], [5.36, 5.32, 22.4], [2.68, 2.74, 22.4], [4.02, 4.03, 23.67], [1.34, 4.03, 23.67], [4.02, 1.34, 23.71], [1.34, 1.34, 23.71], [2.68, 0.05, 24.97], [0.0, 2.63, 24.97], [2.68, 2.29, 25.99], [5.36, 0.39, 25.99], [4.52, 3.63, 27.4], [1.72, 4.35, 27.21], [2.72, 2.78, 27.79], [0.08, 5.26, 27.8], [1.11, 1.41, 28.37], [3.84, 0.65, 28.52], [3.28, 3.81, 30.66], [0.64, 4.56, 29.56], [2.36, 0.28, 30.26], [5.09, 3.05, 31.33], [0.69, 4.79, 32.25], [2.49, 1.06, 33.11], [3.65, 2.58, 55.48], [5.22, 3.69, 54.17], [3.88, 5.03, 52.8], [2.52, 3.71, 51.43], [3.85, 2.36, 50.07], [5.19, 3.7, 48.69], [3.85, 5.05, 47.32], [2.51, 3.7, 45.95], [3.85, 2.36, 44.58], [5.19, 3.7, 43.2], [3.85, 5.05, 41.83], [2.51, 3.7, 40.46], [3.85, 2.36, 39.09], [5.18, 3.71, 37.74], [3.86, 5.03, 36.35], [2.5, 3.72, 34.96], [3.66, 2.18, 33.62], [4.04, 2.2, 56.86], [2.61, 3.62, 55.69], [0.97, 5.27, 55.48], [2.54, 1.01, 54.17], [1.2, 2.35, 52.8], [5.2, 1.02, 51.43], [1.17, 5.05, 50.07], [2.51, 1.02, 48.69], [1.17, 2.36, 47.32], [5.19, 1.02, 45.95], [1.17, 5.05, 44.58], [2.51, 1.02, 43.2], [1.17, 2.36, 41.83], [5.19, 1.02, 40.46], [1.17, 5.05, 39.09], [2.5, 1.03, 37.7], [1.15, 2.41, 36.35], [5.17, 1.04, 35.01], [1.36, 5.31, 33.65], [1.36, 4.89, 56.86], [5.29, 0.93, 55.69]], "largest_force_eV_per_A": 0.034}, "notes_on_the_results": {"warnings": ["Bi₂TeO₆'s bare levels, and so the dipole, are those of its partly filled plane, and may be far from a real surface's. So may the line-up, where the crystals hardly bond.", "Alone, the slab of Si has states deep in its gap, as a face that isn't fully reconstructed does. Its bare levels, the dipole and the work may therefore be far from a real surface's, and so may the line-up where the crystals hardly bond.", "The joined cell has rearranged, moving an atom of O in Bi₂TeO₆ by 3.1 Å, and another search could end elsewhere.", "The crystals have begun to react or mix, and the values include that. These atoms have lost at least half of their shortest bonds to their own crystal, and are bonded to the other: 1 O of Bi₂TeO₆ (from Bi to Si)."]}, "run_times": ["structure search with the learned potential PET-MAD and D3 (92 atoms): 393 s on 16 vCPUs (AMD EPYC).", "r²SCAN+rVV10 potentials and edges of a bulk crystal in our DFT code, 2 runs (2 to 18 atoms): 5 to 8 s each on 16 vCPUs (AMD EPYC, Intel Xeon).", "HSE06 band edges of a bulk crystal in our DFT code, 2 runs (2 to 18 atoms): 6 to 26 s each on 16 vCPUs (Intel Xeon).", "r²SCAN+rVV10 relaxation of a slab in our DFT code, 3 runs (38 to 92 atoms): 70 to 225 s each on 16 vCPUs (AMD EPYC, Intel Xeon).", "r²SCAN+rVV10 single point of a slab in our DFT code, 3 runs (38 to 92 atoms): 16 to 52 s each on 16 vCPUs (AMD EPYC)."]}